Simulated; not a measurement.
{"series": "NH₂ replaced by X (0.8 per nm², or 1/6 for each (1×1) cell of the unreconstructed face), on β-Si₃N₄(10-10) with 4.5 NH₂ and 4.5 NH per nm²", "what_changes": "the halogen X", "about": "These values are gathered from the members' own records, and the series may have further members that aren't given here. A pair of members is compared in the methods that have both. The methods disagree on it if two put it in opposite orders, each by more than any stated margin, and it's otherwise too close to tell if one is within that margin. Signs are counted likewise. A percentage is null where the mean size is within the margin. Agreement between methods doesn't show that they're right.", "quantities": [{"quantity": "the mean energy of NH₂(surface) + HX(g) → X(surface) + NH₃(g), in eV", "methods_and_checks": ["r²SCAN+rVV10, on the lowest structures that a search on learned potentials and DFT's relaxations found. A mean or a change counts from the starting surface. RPBE, rev-vdW-DF2 and HSE06 are single points on the r²SCAN+rVV10 structures and lattice, and of those only rev-vdW-DF2 has dispersion. The cell keeps the untreated lattice, so a modified layer can be strained. Energies have no zero-point, thermal or spin–orbit terms, and none is a barrier. These values haven't been checked against measurements."], "members": [{"member": "F", "note": "The added atoms lie on the surface, and break none of its back bonds.", "r²SCAN+rVV10": -1.16, "RPBE": -1.2, "rev-vdW-DF2": -1.06, "HSE06": -1.15}, {"member": "Cl", "note": "The added atoms lie on the surface, and break none of its back bonds.", "r²SCAN+rVV10": -0.37, "RPBE": -0.36, "rev-vdW-DF2": -0.34, "HSE06": -0.36}, {"member": "Br", "note": "The added atoms lie on the surface, and break none of its back bonds.", "r²SCAN+rVV10": -0.24, "RPBE": -0.2, "rev-vdW-DF2": -0.21, "HSE06": -0.22}], "agreement": {"margin": 0.03, "all methods": {"on_each_member's_sign": {"agree": 3, "disagree": 0}, "on_each_pair's_order": {"agree": 3, "disagree": 0}}, "RPBE against r²SCAN+rVV10": {"on_each_member's_sign": {"agree": 3, "disagree": 0}, "on_each_pair's_order": {"agree": 3, "disagree": 0}, "mean_difference": 0.00333, "mean_absolute_difference_as_percent_of_the_mean_size": 5.1, "mean_absolute_difference_in_changes_between_members_as_percent_of_their_mean_size": 8.7}, "rev-vdW-DF2 against r²SCAN+rVV10": {"on_each_member's_sign": {"agree": 3, "disagree": 0}, "on_each_pair's_order": {"agree": 3, "disagree": 0}, "mean_difference": 0.0533, "mean_absolute_difference_as_percent_of_the_mean_size": 9.0, "mean_absolute_difference_in_changes_between_members_as_percent_of_their_mean_size": 7.6}, "HSE06 against r²SCAN+rVV10": {"on_each_member's_sign": {"agree": 3, "disagree": 0}, "on_each_pair's_order": {"agree": 3, "disagree": 0}, "mean_difference": 0.0133, "mean_absolute_difference_as_percent_of_the_mean_size": 2.3, "mean_absolute_difference_in_changes_between_members_as_percent_of_their_mean_size": 1.1}}}, {"quantity": "the rise of the vacuum level over the slab's inside, in eV", "methods_and_checks": ["r²SCAN+rVV10, on the lowest structures that a search on learned potentials and DFT's relaxations found. A mean or a change counts from the starting surface. RPBE, rev-vdW-DF2 and HSE06 are single points on the r²SCAN+rVV10 structures and lattice, and of those only rev-vdW-DF2 has dispersion. The cell keeps the untreated lattice, so a modified layer can be strained. Energies have no zero-point, thermal or spin–orbit terms, and none is a barrier. These values haven't been checked against measurements."], "members": [{"member": "F", "r²SCAN+rVV10": 0.21, "RPBE": 0.21, "rev-vdW-DF2": 0.21, "HSE06": 0.23}, {"member": "Cl", "r²SCAN+rVV10": 0.33, "RPBE": 0.32, "rev-vdW-DF2": 0.31, "HSE06": 0.33}, {"member": "Br", "r²SCAN+rVV10": 0.4, "RPBE": 0.39, "rev-vdW-DF2": 0.38, "HSE06": 0.4}], "agreement": {"margin": 0.03, "all methods": {"on_each_member's_sign": {"agree": 3, "disagree": 0}, "on_each_pair's_order": {"agree": 3, "disagree": 0}}, "RPBE against r²SCAN+rVV10": {"on_each_member's_sign": {"agree": 3, "disagree": 0}, "on_each_pair's_order": {"agree": 3, "disagree": 0}, "mean_difference": -0.00667, "mean_absolute_difference_as_percent_of_the_mean_size": 2.1, "mean_absolute_difference_in_changes_between_members_as_percent_of_their_mean_size": 5.3}, "rev-vdW-DF2 against r²SCAN+rVV10": {"on_each_member's_sign": {"agree": 3, "disagree": 0}, "on_each_pair's_order": {"agree": 3, "disagree": 0}, "mean_difference": -0.0133, "mean_absolute_difference_as_percent_of_the_mean_size": 4.3, "mean_absolute_difference_in_changes_between_members_as_percent_of_their_mean_size": 10.5}, "HSE06 against r²SCAN+rVV10": {"on_each_member's_sign": {"agree": 3, "disagree": 0}, "on_each_pair's_order": {"agree": 3, "disagree": 0}, "mean_difference": 0.00667, "mean_absolute_difference_as_percent_of_the_mean_size": 2.1, "mean_absolute_difference_in_changes_between_members_as_percent_of_their_mean_size": 10.5}}}]}